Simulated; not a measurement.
{"property": "local vibrational modes of a defect", "host": "θ-Al₂O₃", "formula": "Al2O3", "defect": "N on a site of O paired with a vacancy of Al", "symbol": "N_O–v_Al", "charge": "0", "space_group_of_the_host": "C2/m", "series": ["Local modes of N on a site of O paired with another defect, in θ-Al₂O₃", "Local modes of N_O–v_Al in θ-Al₂O₃, by charge", "Local modes of N_O–v_Al(0) across hosts"], "method": "Every value is calculated by DFT, and not measured, in the plane-wave PAW program VASP 6.6.1, and is in the meta-GGA r²SCAN unless it's under another method's name. The cell has 100 sites, on the lattice of r²SCAN in our DFT code, with one mean-value k-point, a cutoff of 500 eV and the PAW files Al, N_GW_new and O_GW_new. Each run began with a rough one in PBEsol. The form and spin that it starts from were the lowest at this charge in HSE06, in a search of many sites, shapes and spins in our DFT code, on an earlier build, in which this charge is stable for some Fermi levels. That leaves out states whose carrier spreads into the host's bands. Such a search misses a lower form in about 4% of cases. r²SCAN relaxed that start, and moved the light atom (N#1) by ±0.02 Å along three axes. The other force constants began as the perfect supercell's in r²SCAN, with guessed springs for new bonds. Those that a local mode needs were then calculated, by further moves along it, until at least 95% of it lay along calculated moves. That analysis is by our own code. To compare methods, the screened hybrid HSE06 and the GGAs PBEsol and RPBE were each set to relax the defect in that cell, and to move it there along the highest of those modes, up to three (only the highest of a degenerate set), allowing for a small change in their shape. All keep that one lattice. Each method's own would change its values. There is no dispersion term, spin–orbit coupling, temperature or zero-point expansion of the lattice.", "lab_check": "For modes of heavier atoms, r²SCAN passed a check against 45 measured lines in semiconductors, with none in an oxide. It found no mode for one. Its harmonic values of the rest were 2.0% off on average and 9% at worst, and its changes between defects in one host were 8% off, with the right sign in 269 of the 270 that were over 3%. HSE06 was about 2% off, and PBEsol and RPBE 3 to 4% too low. Over both H and heavier atoms, 45 isotope shifts were 4.6% off. Most of the measured lines were read in abstracts, reviews and tables, and no mode in a gap of the host's bands was among them.", "known_error": "In 95 defects in oxides, nitrides and other crystals with wide gaps, a cell of about twice this size changed local modes by 0.5% on average and 2.6% at most, but for one that relaxed otherwise. A 2×2×2 k-mesh changed those of about 120 defects by 0.2% on average and 3% at most. Harder PAW files at 950 eV changed 115 defects' modes by 0.5% on average and 7% at most. Moving every atom changed three defects' by at most 0.2%. A mode near a band's edge can count as local in one cell and not in another, and one can be missed if it's weakly localised, above all in a gap, or if it lies mostly on a displaced neighbour. Under 1,000 cm⁻¹ HSE06's values, which come from its forces, are now and then rough. ", "definitions": "A local mode here lies outside the perfect crystal's phonon bands (over 1% above their top, or in a gap and 2.5% clear of them), and has at least 30% of its kinetic energy on the light atoms and their neighbours. The defect's other atoms may have modes of their own, which are given apart, and only where they were calculated and lie over 2% above the bands. The point group is that of the atoms within about 3 Å of the defect, to 0.05 Å. Modes that it makes degenerate are given as one, at their mean, since the cell's shape and its k-points can split them, and can lower the point group too. Wavenumbers are harmonic unless they're called anharmonic, and are for each element's commonest isotope. Whether a mode shows in infrared absorption or Raman scattering isn't calculated. A light atom's force constants and own wavenumbers are with every other atom held, along its three principal axes, and aren't lines of a spectrum. Its quartiles are those of the wavenumbers among which its kinetic energy along that axis is shared once all atoms move. Inside the host's bands these are rough, since they rest mostly on the perfect crystal's force constants, and are no sharp lines. A small v is a vacancy.", "notes": ["In the run with a net spin of 0 μB the energy stopped changing before the density was self-consistent, so that energy is rough.", "PBEsol has no values, as by our test it relaxed to another structure, or put the unpaired electrons elsewhere."], "structure_in_r²SCAN": {"shape": "One Al lies between the sites, with 6 O at 1.89 to 1.98 Å. One N lies between the sites, with 1 O at 1.28 Å. A 4-fold site of Al is empty, 1.74 Å from the Al and 2.02 Å from the N. A 4-fold site of Al is empty, 1.75 Å from the Al and 5.41 Å from the N. A 3-fold site of O is empty, 3.49 Å from the Al. Those two atoms are 3.69 Å apart.", "point_group": "Cs", "atoms_Å": {"N#1": "0.000 0.000 0.000", "O#2": "-1.214 0.006 0.403", "Al#3": "-2.098 0.006 -3.033"}, "largest_force_left_eV/Å": 0.009}, "electrons_in_r²SCAN": {"net_spin_μB": 2, "moments_in_the_atoms'_spheres_μB": {"N#1": 1.12, "O#2": 0.3}, "least_gap_within_one_spin_at_the_k_point_eV": 3.5, "energies_of_other_net_spins_above_it_unrelaxed_eV": {"0 μB, with every electron paired (opposed spins weren't tried, and may lie lower)": 1.54, "4 μB": 4.91}}, "top_of_the_host's_phonon_bands_in_r²SCAN": "955 cm⁻¹, from the force constants of a perfect cell of 190 sites. Those lack the long-range field of the longest longitudinal optical waves, which may lie higher, or in a gap. Without that field a gap among the optical bands can also close, and a mode in it then isn't listed.", "local_modes": [{"r²SCAN_wavenumber_cm⁻¹": 1363, "degeneracy": 1, "lies": "43% above the host's phonon bands", "motion": "It mainly stretches O#2–N#1.", "shares_of_its_kinetic_energy": {"N#1": 0.54, "O#2": 0.45}, "moves_for_a_longest_of_1": {"N#1": "0.94 0.00 -0.34", "O#2": "-0.80 0.00 0.29"}, "changes_of_bonds_with_those_moves": {"N#1–O#2": 1.85}, "isotopes_in_r²SCAN": [{"change": "¹⁵N in place of ¹⁴N at N#1", "wavenumber_cm⁻¹": 1338, "shift_cm⁻¹": -24.6}, {"change": "¹⁸O in place of ¹⁶O at O#2", "wavenumber_cm⁻¹": 1329, "shift_cm⁻¹": -34.4}], "by_method_cm⁻¹": {"r²SCAN": 1363, "HSE06": 1453, "RPBE": 1324}, "methods'_range_as_%_of_their_mean": 9.3}], "light_atoms_in_r²SCAN": [{"atom": "N#1", "neighbours_Å": {"O#2": 1.28}, "principal_axes": [{"axis": "-0.92 0.00 0.38", "force_constant_eV/Å²": 54.7, "own_wavenumber_cm⁻¹": 1031, "quartiles_cm⁻¹": [350, 1360, 1360]}, {"axis": "0.01 -1.00 0.03", "force_constant_eV/Å²": 5.36, "own_wavenumber_cm⁻¹": 323, "quartiles_cm⁻¹": [200, 270, 360]}, {"axis": "0.38 0.03 0.92", "force_constant_eV/Å²": 3.74, "own_wavenumber_cm⁻¹": 269, "quartiles_cm⁻¹": [120, 120, 350]}]}], "bonds_by_method_Å": {"N#1–O#2": {"r²SCAN": 1.28, "HSE06": 1.264, "RPBE": 1.289}}, "host_crystal": {"primitive_cell_Å": ["0.0000 2.9100 0.0000", "-1.3533 0.0000 5.4554", "5.9045 -1.4550 -0.0128"], "supercell_matrices": {"100 sites": [[-2, 1, 1], [-3, -1, -1], [0, -2, 0]]}}, "run_times": ["r²SCAN relaxation, force constants and local modes, in VASP, in the small cell (99 atoms): 2,371 s on 16 vCPUs (AMD EPYC).", "HSE06 relaxation and displacements, in VASP, in the small cell (99 atoms): 4,395 s on 32 vCPUs (AMD EPYC).", "PBEsol relaxation and displacements, in VASP, in the small cell (99 atoms): 848 s on 16 vCPUs (AMD EPYC).", "RPBE relaxation and displacements, in VASP, in the small cell (99 atoms): 964 s on 16 vCPUs (AMD EPYC).", "r²SCAN single point at another spin, in VASP, in the small cell, 2 runs (99 atoms): 163 to 197 s each on 16 vCPUs (AMD EPYC)."]}